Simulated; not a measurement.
{"material": "Pm-3m PrMg(100) on I-4 ZnGa₂Te₄(100)", "family": "metals on semiconductors and insulators", "design": {"substrate": "ZnGa2Te4", "film": "PrMg", "fit": 1}, "method": "One abrupt interface between two stoichiometric slabs in vacuum, at 0 K, with the film strained to the substrate. Indices are on the axes of each space group's standard setting. Each crystal was relaxed beforehand in r²SCAN+rVV10 in VASP. The learned potential PET-MAD ranked its faces and endings, and with D3 chose the arrangement, and but for magnetic metals and some other magnets set the film's thinning and inner displacements and each slab's far face, which DFT holds as they are. r²SCAN+rVV10 in our DFT code (PAW, 480 eV, dipole correction) relaxed up to 6 Å on each side of the interface, and the same atoms of each slab alone, for up to three pairs of endings. The values are those of the pair with the highest work of separation less the cost of its two cuts, which is the potential's less what the bare slabs gain in DFT. Band edges are those of the unstrained bulk crystals in HSE06, plus any spin–orbit shift from r²SCAN in VASP, lined up by the atoms' potentials in each slab's middle, and followed to the interface along any field there.", "check_against_measurements": {"summary": "The barriers were compared with published measurements on 249 pairs, whatever face was measured and with a pair's two barriers related by its measured gap, and were 0.45 eV off for electrons and 0.53 for holes (root mean square), with the largest misses on wide gaps. Their differences between two substrates under one metal beat predicting none, though for electrons only narrowly without the gaps of over 5 eV, but those between two metals on one substrate didn't: they were 0.44 eV off against 0.38, though 70% of those measured at 0.2 eV or more had the right sign. The works were compared with those of 62 pairs, mostly from liquid drops on ceramics or glass and then raised by 28% (the median by which the solid metals' calculated surface energies exceed their liquids' measured surface tensions), and were 0.76 J/m² too high on average, most of all on nitrides, SiC and diamond, and their differences were worse than predicting none (1.04 against 0.54 J/m²). The dipole is unchecked. Where two metals' barriers were calculated to differ by 0.65 eV or more, the measured difference was typically a third of that, so a ranking of metals is the calculation's, and may not hold in real contacts. The 25 electron barriers that were calculated at 0.6 eV or less, with 1.5 eV or more for holes, were 0.5 eV too low on average. About a fifth of the library was added after this comparison: most of its magnets, ordered alloys and semimetals, every crystal of over 24 atoms, and those with Pr, Nd or a noble gas. Eleven electron barriers with those metals, seven of them Cr's, were then 0.77 eV off, or 0.43 without Cr on BN, which was 2.2 eV too low. Three more were stopped unfinished.", "properties": {"electron barrier": {"bar": "missed, with an error in a change of substrate of 0.63 eV, against a bar of 0.40 and 1.31 for predicting no change", "least_change_taken_as_resolved": "0.65 eV"}, "hole barrier": {"bar": "missed, with an error in a change of substrate of 0.80 eV, against a bar of 0.40 and 1.71 for predicting no change", "least_change_taken_as_resolved": "0.8 eV"}}, "failed": {"a barrier's change between two metals on one substrate": "an error of 0.44 eV, against a bar of 0.40 and 0.38 for predicting no change", "work of separation": "an error in a change of 1.04 J/m², against a bar of 0.45 and 0.54 for predicting no change"}}, "known_limit": "Against measurements of liquid metals on crystals with a gap, this method's works of separation did worse than predicting no change. They are those of ideal, clean faces, and can be many times the measured ones, above all on diamond, SiC and nitrides. Our DFT code often warns that a k-mesh, which is shifted off Γ, lacks the crystal's symmetry. For 107 bulk crystals with that warning, the HSE06 gaps were within 0.1 eV of VASP's. Its effect on the slabs is untested.", "warnings": ["The 4f electrons of Pr are held in the core, as for a trivalent atom, by pslibrary's PAW files with an added f projector that was set by agreement with VASP.", "Nothing tests how far the two crystals would react in time, or whether this interface could be grown. Other faces, endings or oxygen contents can give very different values."], "caution": "Some of these results are doubtful; see the notes after them.", "substrate": {"formula": "ZnGa2Te4", "space_group": "I-4", "lattice_lengths_A": [5.977, 5.977, 11.822], "face": "(100)", "cells_in_the_ending": 1, "outer_planes_before_relaxing": "Te₂, ZnGa₂ at 1.6 Å, Te₄ at 3.1 Å (the cut goes through a plane of Te₄, and leaves it partly filled, with Te₂)", "on_the_relaxed_bare_face": "each element's outermost atom lies at a depth of 0.0 Å for Te, 1.5 Å for Ga and 2.0 Å for Zn", "hse06_gap_eV": 1.54, "r2scan_rvv10_gap_without_spin_orbit_coupling_eV": 1.39, "spin_orbit_coupling_included": true, "bare_ionisation_energy_eV": 5.7, "bare_electron_affinity_eV": 4.16}, "film": {"formula": "PrMg", "space_group": "Pm-3m", "lattice_lengths_A": [3.909, 3.909, 3.909], "face": "(100)", "cells_in_the_ending": 1, "outer_planes_before_relaxing": "Pr, Mg at 2.0 Å", "on_the_relaxed_bare_face": "each element's outermost atom lies at a depth of 0.0 Å for Pr and 1.8 Å for Mg", "note": "The lattice lengths are the unstrained crystal's, and the bare levels the strained film's.", "bare_work_function_eV": 2.6}, "fit": "9 cells of PrMg(100) on 2 of ZnGa₂Te₄(100), with [001] along [001], in 141.3 Å² and 166 atoms; the film is strained by +1.9% and +0.8% in the plane and −2.5% along its normal", "values": {"electron_barrier_eV": 0.63, "hole_barrier_eV": 0.91, "work_of_separation_J_per_m2": 2.29, "shortest_distance_across_A": 2.72, "interface_dipole_eV": -2.2}, "standard_errors": {}, "definitions": {"electron_barrier_eV": "The substrate's conduction edge less the Fermi level.", "hole_barrier_eV": "The Fermi level less the substrate's valence edge.", "work_of_separation_J_per_m2": "The energy to part the interface into two relaxed slabs, with the film still strained.", "shortest_distance_across_A": "The shortest distance between an atom of the substrate and one of the film.", "interface_dipole_eV": "How far joining raises the film's levels against the substrate's, from where a common vacuum level puts them."}, "search": ["the learned potential PET-MAD, with D3's dispersion, relaxed 32 placings of 2 pairs of endings, and has a work of separation of 2.08 J/m² for this one", "ZnGa₂Te₄ ends, before relaxing and in one cell of its face, in Te₂, ZnGa₂ at 1.6 Å, Te₄ at 3.1 Å (the cut goes through a plane of Te₄, and leaves it partly filled, with Te₂)", "PrMg ends, before relaxing and in one cell of its face, in Pr, Mg at 2.0 Å", "the potential has no spin, and was given La in place of Pr"], "other_endings": [], "bonding": "shortest distance across 2.72 Å (Mg–Ga, the film's atom first); contacts within 1.17 times their covalent radii and 0.7 Å of both atoms' shortest: Mg–Ga 1.4 per nm² at 2.72–2.96 Å, Mg–Zn 1.4 per nm² at 2.74–2.82 Å, Mg–Te 4.2 per nm² at 2.78–3.16 Å, Pr–Ga 9.2 per nm² at 2.95–3.75 Å, Pr–Te 21.2 per nm² at 3.07–3.64 Å, Pr–Zn 2.8 per nm² at 3.17–3.35 Å", "structure": {"cell_A": [[0.0, 11.822, 0.0], [-11.955, 0.0, 0.0], [0.0, 0.0, 48.0]], "symbols": "Te Te Zn Ga Ga Te Te Te Te Zn Ga Ga Te Te Te Te Zn Ga Ga Te Te Te Te Zn Ga Ga Te Te Te Te Zn Ga Ga Te Te Te Te Zn Ga Ga Te Te Te Te Zn Ga Ga Te Te Te Te Zn Ga Ga Te Te Te Te Zn Ga Ga Te Te Te Te Zn Ga Ga Te Te Te Te Zn Ga Ga Te Te Te Te Zn Ga Ga Te Te Te Te Zn Ga Ga Te Te Te Te Zn Ga Ga Te Te Te Te Zn Ga Ga Te Te Te Te Zn Ga Ga Te Te Mg Pr Mg Pr Mg Pr Mg Pr Mg Pr Mg Pr Mg Pr Mg Pr Mg Pr Mg Pr Mg Pr Mg Pr Mg Pr Mg Pr Mg Pr Mg Pr Mg Pr Mg Pr Mg Pr Mg Pr Mg Pr Mg Pr Mg Pr Mg Pr Mg Pr Mg Pr Mg Pr", "substrate_atoms": 112, "positions_from_the_learned_potential_A": [[-1.44, 7.31, 6.55], [-4.54, 10.42, 6.64], [-2.61, 6.39, 8.58], [-3.36, 11.37, 8.64], [-0.04, 8.8, 8.06], [-4.56, 1.61, 9.65], [-1.4, 4.33, 9.67], [-1.49, 10.18, 9.9], [-4.48, 7.57, 9.91], [-11.95, 0.04, 11.29], [-11.95, 5.9, 11.28], [-2.97, 2.97, 11.29], [-1.58, 7.49, 12.68], [-4.38, 10.25, 12.69], [-4.58, 4.33, 12.86], [-1.41, 1.58, 12.88], [-2.99, 5.91, 14.27], [-2.99, 11.82, 14.27], [-0.0, 8.87, 14.27], [-4.57, 1.58, 15.67], [-1.39, 4.33, 15.68], [-1.6, 10.25, 15.85], [-4.4, 7.49, 15.87], [-0.0, 11.82, 17.26], [-0.0, 5.91, 17.26], [-2.99, 2.96, 17.26], [-1.58, 7.49, 18.65], [-4.38, 10.25, 18.67], [-4.58, 4.33, 18.84], [-1.41, 1.58, 18.86], [-2.99, 5.91, 20.25], [-2.99, 11.82, 20.25], [-0.0, 8.87, 20.25], [-4.57, 1.58, 21.64], [-1.39, 4.33, 21.66], [-1.6, 10.25, 21.83], [-4.4, 7.49, 21.85], [-0.0, 11.82, 23.24], [-0.0, 5.91, 23.24], [-2.99, 2.96, 23.24], [-1.58, 7.49, 24.63], [-4.38, 10.25, 24.65], [-4.58, 4.33, 24.82], [-1.41, 1.58, 24.84], [-3.13, 6.03, 26.25], [-3.05, 0.04, 26.24], [-11.76, 8.65, 26.22], [-4.12, 1.78, 27.85], [-1.42, 5.16, 28.17], [-1.45, 10.06, 27.71], [-4.79, 7.54, 28.07], [-6.35, 0.92, 28.83], [-7.13, 6.15, 29.07], [-1.54, 3.95, 30.62], [-5.71, 4.11, 30.69], [-1.51, 11.64, 30.79], [-7.42, 7.31, 6.55], [-10.52, 10.42, 6.64], [-8.59, 6.39, 8.58], [-9.34, 11.37, 8.64], [-6.01, 8.8, 8.06], [-10.54, 1.61, 9.65], [-7.38, 4.33, 9.67], [-7.47, 10.18, 9.9], [-10.46, 7.57, 9.91], [-5.97, 0.04, 11.29], [-5.97, 5.9, 11.28], [-8.95, 2.97, 11.29], [-7.56, 7.49, 12.68], [-10.36, 10.25, 12.69], [-10.56, 4.33, 12.86], [-7.39, 1.58, 12.88], [-8.97, 5.91, 14.27], [-8.97, 11.82, 14.27], [-5.98, 8.87, 14.27], [-10.55, 1.58, 15.67], [-7.37, 4.33, 15.68], [-7.57, 10.25, 15.85], [-10.37, 7.49, 15.87], [-5.98, 11.82, 17.26], [-5.98, 5.91, 17.26], [-8.97, 2.96, 17.26], [-7.56, 7.49, 18.65], [-10.36, 10.25, 18.67], [-10.56, 4.33, 18.84], [-7.39, 1.58, 18.86], [-8.97, 5.91, 20.25], [-8.97, 11.82, 20.25], [-5.98, 8.87, 20.25], [-10.55, 1.58, 21.64], [-7.37, 4.33, 21.66], [-7.57, 10.25, 21.83], [-10.37, 7.49, 21.85], [-5.98, 11.82, 23.24], [-5.98, 5.91, 23.24], [-8.97, 2.96, 23.24], [-7.56, 7.49, 24.63], [-10.36, 10.25, 24.65], [-10.56, 4.33, 24.82], [-7.39, 1.58, 24.84], [-8.96, 5.89, 26.17], [-9.16, 0.13, 26.13], [-6.03, 8.95, 26.17], [-10.71, 1.49, 27.78], [-7.27, 4.27, 27.27], [-7.46, 10.61, 27.65], [-10.03, 7.54, 28.09], [-9.22, 11.79, 29.97], [-1.55, 7.68, 29.05], [-8.42, 2.39, 28.8], [-9.34, 4.23, 30.62], [-5.79, 11.27, 31.12], [-9.42, 0.12, 41.45], [-11.42, 9.98, 39.46], [-9.42, 0.13, 37.48], [-11.45, 9.95, 35.62], [-9.78, 11.53, 33.24], [-11.33, 9.48, 30.5], [-9.42, 4.06, 41.45], [-11.42, 2.1, 39.46], [-9.42, 4.07, 37.48], [-11.4, 2.01, 35.44], [-9.75, 4.16, 33.54], [-11.37, 1.97, 31.17], [-9.42, 8.0, 41.45], [-11.42, 6.04, 39.46], [-9.42, 8.01, 37.48], [-11.48, 6.1, 35.52], [-9.81, 8.19, 33.31], [-11.53, 6.35, 30.87], [-5.44, 0.12, 41.45], [-7.43, 9.98, 39.46], [-5.44, 0.13, 37.48], [-7.5, 9.92, 35.28], [-5.13, 0.2, 33.81], [-7.71, 8.89, 30.3], [-5.44, 4.06, 41.45], [-7.43, 2.1, 39.46], [-5.44, 4.07, 37.48], [-7.56, 2.09, 35.49], [-5.27, 3.99, 33.6], [-7.59, 1.89, 31.94], [-5.44, 8.0, 41.45], [-7.43, 6.04, 39.46], [-5.44, 8.01, 37.48], [-7.47, 6.1, 35.46], [-5.18, 8.16, 33.41], [-7.49, 6.23, 32.21], [-1.45, 0.12, 41.45], [-3.45, 9.98, 39.46], [-1.45, 0.13, 37.48], [-3.38, 9.89, 35.68], [-1.57, 0.0, 33.59], [-3.45, 9.27, 30.7], [-1.45, 4.06, 41.45], [-3.45, 2.1, 39.46], [-1.45, 4.07, 37.48], [-3.31, 2.16, 35.59], [-1.43, 4.15, 33.32], [-3.66, 1.88, 31.08], [-1.45, 8.0, 41.45], [-3.45, 6.04, 39.46], [-1.45, 8.01, 37.48], [-3.42, 6.11, 35.46], [-1.43, 8.09, 33.34], [-3.49, 6.18, 31.0]], "relaxed_positions_A": [[-1.44, 7.31, 6.55], [-4.54, 10.42, 6.64], [-2.61, 6.39, 8.58], [-3.36, 11.37, 8.64], [-0.04, 8.8, 8.06], [-4.56, 1.61, 9.65], [-1.4, 4.33, 9.67], [-1.49, 10.18, 9.9], [-4.48, 7.57, 9.91], [-11.95, 0.04, 11.29], [-11.95, 5.9, 11.28], [-2.97, 2.97, 11.29], [-1.58, 7.49, 12.68], [-4.38, 10.25, 12.69], [-4.58, 4.33, 12.86], [-1.41, 1.58, 12.88], [-2.99, 5.91, 14.27], [-2.99, 11.82, 14.27], [0.0, 8.87, 14.27], [-4.57, 1.58, 15.67], [-1.39, 4.33, 15.68], [-1.6, 10.25, 15.85], [-4.4, 7.49, 15.87], [0.0, 11.82, 17.26], [0.0, 5.91, 17.26], [-2.99, 2.96, 17.26], [-1.58, 7.49, 18.65], [-4.38, 10.25, 18.67], [-4.58, 4.33, 18.84], [-1.41, 1.58, 18.86], [-2.99, 5.91, 20.25], [-2.99, 11.82, 20.25], [0.0, 8.87, 20.25], [-4.57, 1.58, 21.64], [-1.39, 4.33, 21.66], [-1.6, 10.25, 21.83], [-4.4, 7.49, 21.85], [0.0, 11.82, 23.24], [0.0, 5.91, 23.24], [-2.99, 2.96, 23.24], [-1.58, 7.49, 24.63], [-4.38, 10.25, 24.65], [-4.58, 4.33, 24.82], [-1.41, 1.58, 24.84], [-2.91, 5.91, 26.32], [-3.02, 0.04, 26.18], [-11.64, 8.3, 26.37], [-3.91, 1.28, 28.34], [-1.35, 5.46, 28.55], [-1.57, 10.09, 27.34], [-4.73, 7.39, 27.99], [-6.36, 0.76, 28.87], [-6.91, 5.93, 29.25], [-1.23, 3.79, 30.69], [-5.28, 3.76, 30.78], [-1.1, 10.88, 31.39], [-7.42, 7.31, 6.55], [-10.52, 10.42, 6.64], [-8.59, 6.39, 8.58], [-9.34, 11.37, 8.64], [-6.01, 8.8, 8.06], [-10.54, 1.61, 9.65], [-7.38, 4.33, 9.67], [-7.47, 10.18, 9.9], [-10.46, 7.57, 9.91], [-5.97, 0.04, 11.29], [-5.97, 5.9, 11.28], [-8.95, 2.97, 11.29], [-7.56, 7.49, 12.68], [-10.36, 10.25, 12.69], [-10.56, 4.33, 12.86], [-7.39, 1.58, 12.88], [-8.97, 5.91, 14.27], [-8.97, 11.82, 14.27], [-5.98, 8.87, 14.27], [-10.55, 1.58, 15.67], [-7.37, 4.33, 15.68], [-7.57, 10.25, 15.85], [-10.37, 7.49, 15.87], [-5.98, 11.82, 17.26], [-5.98, 5.91, 17.26], [-8.97, 2.96, 17.26], [-7.56, 7.49, 18.65], [-10.36, 10.25, 18.67], [-10.56, 4.33, 18.84], [-7.39, 1.58, 18.86], [-8.97, 5.91, 20.25], [-8.97, 11.82, 20.25], [-5.98, 8.87, 20.25], [-10.55, 1.58, 21.64], [-7.37, 4.33, 21.66], [-7.57, 10.25, 21.83], [-10.37, 7.49, 21.85], [-5.98, 11.82, 23.24], [-5.98, 5.91, 23.24], [-8.97, 2.96, 23.24], [-7.56, 7.49, 24.63], [-10.36, 10.25, 24.65], [-10.56, 4.33, 24.82], [-7.39, 1.58, 24.84], [-8.78, 5.73, 26.19], [-9.17, 0.12, 26.12], [-6.0, 8.87, 26.19], [-10.6, 1.43, 27.93], [-7.06, 4.14, 27.35], [-7.48, 10.48, 27.74], [-9.37, 7.17, 28.38], [-9.48, 10.62, 31.8], [-1.23, 8.17, 30.11], [-8.24, 2.29, 28.83], [-9.11, 3.93, 30.74], [-5.47, 10.84, 32.03], [-9.19, 0.37, 41.37], [-11.19, 10.23, 39.38], [-9.2, 0.37, 37.4], [-11.18, 10.09, 35.55], [-9.49, 12.32, 33.96], [-10.79, 9.96, 28.86], [-9.19, 4.31, 41.37], [-11.19, 2.35, 39.38], [-9.2, 4.31, 37.4], [-11.23, 2.38, 35.74], [-9.46, 4.01, 33.62], [-11.17, 1.65, 31.31], [-9.19, 8.25, 41.37], [-11.19, 6.29, 39.38], [-9.2, 8.26, 37.4], [-11.21, 6.31, 35.4], [-9.4, 8.22, 33.27], [-11.06, 6.29, 30.93], [-5.21, 0.37, 41.37], [-7.2, 10.23, 39.38], [-5.21, 0.37, 37.4], [-7.22, 10.13, 35.11], [-5.04, 0.72, 34.19], [-7.36, 8.69, 30.46], [-5.21, 4.31, 41.37], [-7.2, 2.35, 39.38], [-5.21, 4.31, 37.4], [-7.29, 2.41, 35.65], [-5.0, 3.97, 33.66], [-7.29, 1.66, 31.93], [-5.21, 8.25, 41.37], [-7.2, 6.29, 39.38], [-5.21, 8.26, 37.4], [-7.22, 6.29, 35.5], [-4.98, 8.17, 33.23], [-7.16, 5.91, 32.25], [-1.22, 0.37, 41.37], [-3.22, 10.23, 39.38], [-1.23, 0.37, 37.4], [-3.21, 10.15, 35.5], [-1.12, 0.51, 33.91], [-3.65, 9.95, 29.58], [-1.22, 4.31, 41.37], [-3.22, 2.35, 39.38], [-1.23, 4.31, 37.4], [-3.06, 2.4, 35.72], [-1.18, 4.11, 33.39], [-3.19, 1.62, 31.57], [-1.22, 8.25, 41.37], [-3.22, 6.29, 39.38], [-1.23, 8.26, 37.4], [-3.22, 6.34, 35.4], [-1.27, 8.21, 33.07], [-3.29, 6.12, 31.08]], "largest_force_eV_per_A": 0.055}, "notes_on_the_results": {"warnings": ["ZnGa₂Te₄'s bare levels, and so the dipole, are those of its partly filled plane, and may be far from a real surface's. So may the line-up, where the crystals hardly bond.", "The joined cell has rearranged, moving an atom of Zn in ZnGa₂Te₄ by 3.8 Å and an atom of Pr in PrMg by 2.8 Å, and another search could end elsewhere.", "The crystals have begun to react or mix, and the values include that. These atoms have lost at least half of their shortest bonds to their own crystal, and are bonded to the other: 1 Ga of ZnGa₂Te₄ (from Te to Mg), 2 Te of ZnGa₂Te₄ (from Ga to Mg), 1 Te of ZnGa₂Te₄ (from Zn to Mg), 1 Zn of ZnGa₂Te₄ (from Te to Mg) and 3 Pr of PrMg (from Mg to Ga).", "In the joined cell, through much of the slab of PrMg, some distances between neighbours have changed by about 0.4 Å beyond any strain, so it may no longer have the structure that is named."]}, "run_times": ["structure search with the learned potential PET-MAD and D3 (166 atoms): 473 s on 16 vCPUs (AMD EPYC).", "r²SCAN+rVV10 potentials and edges of a bulk crystal in our DFT code (7 atoms): 7 s on 16 vCPUs (AMD EPYC).", "HSE06 band edges of a bulk crystal in our DFT code (7 atoms): 13 s on 16 vCPUs (AMD EPYC).", "r²SCAN+rVV10 relaxation of a slab in our DFT code, 2 runs (112 to 166 atoms): 361 to 3,532 s each on 16 vCPUs (AMD EPYC, Intel Xeon).", "r²SCAN+rVV10 single point of a slab in our DFT code (166 atoms): 518 s on 60 vCPUs (Intel Xeon).", "r²SCAN+rVV10 single point of a slab in our DFT code (112 atoms): 304 s on 16 vCPUs (AMD EPYC).", "r²SCAN+rVV10 relaxation of a slab in our DFT code (54 atoms): 240 s on 16 vCPUs (Intel Xeon).", "r²SCAN+rVV10 single point of a slab in our DFT code (54 atoms): 298 s on 16 vCPUs (Intel Xeon)."]}